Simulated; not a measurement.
{"series": "Adsorption of the compounds MMe3 on fluorinated bixbyite Y₂O₃(111), with 9.3 F per nm²", "what_changes": "the central atom M", "about": "These values are gathered from the members' own records, and the series may have further members that aren't given here. A pair of members is compared in the methods that have both. The methods disagree on it if two put it in opposite orders, each by more than any stated margin, and it's otherwise too close to tell if one is within that margin. Signs are counted likewise. A percentage is null where the mean size is within the margin. Agreement between methods doesn't show that they're right.", "quantities": [{"quantity": "adsorption energy, in eV", "methods_and_checks": ["Plane-wave PAW DFT, with one adsorbate in a periodic slab's cell. A learned potential proposed the poses, r²SCAN+rVV10 relaxed the best, and the other functionals took its lowest structure, which they relaxed again on metals and left as it was elsewhere, so another form may be lower in them. Each value is for the lowest structure found in which the adsorbate stays whole, counted from the clean slab and the free adsorbate, and is negative for binding. A member that reacted in every start, or in effect in its lowest structure, is missing. Reactions weren't searched for and no barrier was calculated, so a member with no remark on a lower product may be only metastable too. Members can also differ in their cell, as each one's coverage shows, and unlike surfaces in their slab's thickness and in how fully they're ended."], "members": [{"member": "AlMe3", "note": "0.5 per nm²; Al bonded to the surface's O at 1.82 Å; counted from the monomer, though its vapour can be largely dimers; its class is unchecked against measurements", "r²SCAN+rVV10": -2.2, "rev-vdW-DF2": -1.8, "RPBE-D3": -1.64, "HSE06-D3": -2.3, "ωB97M-V": -2.2}, {"member": "GaMe3", "note": "0.5 per nm²; Ga bonded to the surface's O at 1.99 Å; its class is unchecked against measurements", "r²SCAN+rVV10": -1.5, "rev-vdW-DF2": -1.14, "RPBE-D3": -1.01, "HSE06-D3": -1.58, "ωB97M-V": -1.49}, {"member": "InMe3", "note": "0.5 per nm²; In bonded to the surface's O at 2.22 Å; its class is unchecked against measurements", "r²SCAN+rVV10": -1.41, "rev-vdW-DF2": -1.06, "RPBE-D3": -0.94, "HSE06-D3": -1.5, "ωB97M-V": -1.41}], "agreement": {"margin": 0.05, "all methods": {"on_each_member's_sign": {"agree": 3, "disagree": 0}, "on_each_pair's_order": {"agree": 3, "disagree": 0}}, "rev-vdW-DF2 against r²SCAN+rVV10": {"on_each_member's_sign": {"agree": 3, "disagree": 0}, "on_each_pair's_order": {"agree": 3, "disagree": 0}, "mean_difference": 0.37, "mean_absolute_difference_as_percent_of_the_mean_size": 21.7, "mean_absolute_difference_in_changes_between_members_as_percent_of_their_mean_size": 6.3}, "RPBE-D3 against r²SCAN+rVV10": {"on_each_member's_sign": {"agree": 3, "disagree": 0}, "on_each_pair's_order": {"agree": 3, "disagree": 0}, "mean_difference": 0.507, "mean_absolute_difference_as_percent_of_the_mean_size": 29.7, "mean_absolute_difference_in_changes_between_members_as_percent_of_their_mean_size": 11.4}, "HSE06-D3 against r²SCAN+rVV10": {"on_each_member's_sign": {"agree": 3, "disagree": 0}, "on_each_pair's_order": {"agree": 3, "disagree": 0}, "mean_difference": -0.09, "mean_absolute_difference_as_percent_of_the_mean_size": 5.3, "mean_absolute_difference_in_changes_between_members_as_percent_of_their_mean_size": 2.5}, "ωB97M-V against r²SCAN+rVV10": {"on_each_member's_sign": {"agree": 3, "disagree": 0}, "on_each_pair's_order": {"agree": 3, "disagree": 0}, "mean_difference": 0.00333, "mean_absolute_difference_as_percent_of_the_mean_size": 0.2, "mean_absolute_difference_in_changes_between_members_as_percent_of_their_mean_size": 1.3}}}]}